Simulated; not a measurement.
{"material": "P4/mcc TaTe₄(100) on P2/c LuTaO₄(11-1)", "family": "metals on semiconductors and insulators", "design": {"substrate": "LuTaO4", "film": "TaTe4", "fit": 1}, "method": "One abrupt interface between two stoichiometric slabs in vacuum, at 0 K, with the film strained to the substrate. Indices are on the axes of each space group's standard setting. Each crystal was relaxed beforehand in r²SCAN+rVV10 in VASP. The learned potential PET-MAD ranked its faces and endings, and with D3 chose the arrangement, and but for magnetic metals and some other magnets set the film's thinning and inner displacements and each slab's far face, which DFT holds as they are. r²SCAN+rVV10 in our DFT code (PAW, 480 eV, dipole correction) relaxed up to 6 Å on each side of the interface, and the same atoms of each slab alone, for up to three pairs of endings. The values are those of the pair with the highest work of separation less the cost of its two cuts, which is the potential's less what the bare slabs gain in DFT. Band edges are those of the unstrained bulk crystals in HSE06, plus any spin–orbit shift from r²SCAN in VASP, lined up by the atoms' potentials in each slab's middle, and followed to the interface along any field there.", "check_against_measurements": {"summary": "The barriers were compared with published measurements on 249 pairs, whatever face was measured and with a pair's two barriers related by its measured gap, and were 0.45 eV off for electrons and 0.53 for holes (root mean square), with the largest misses on wide gaps. Their differences between two substrates under one metal beat predicting none, though for electrons only narrowly without the gaps of over 5 eV, but those between two metals on one substrate didn't: they were 0.44 eV off against 0.38, though 70% of those measured at 0.2 eV or more had the right sign. The works were compared with those of 62 pairs, mostly from liquid drops on ceramics or glass and then raised by 28% (the median by which the solid metals' calculated surface energies exceed their liquids' measured surface tensions), and were 0.76 J/m² too high on average, most of all on nitrides, SiC and diamond, and their differences were worse than predicting none (1.04 against 0.54 J/m²). The dipole is unchecked. Where two metals' barriers were calculated to differ by 0.65 eV or more, the measured difference was typically a third of that, so a ranking of metals is the calculation's, and may not hold in real contacts. The 25 electron barriers that were calculated at 0.6 eV or less, with 1.5 eV or more for holes, were 0.5 eV too low on average. About a fifth of the library was added after this comparison: most of its magnets, ordered alloys and semimetals, every crystal of over 24 atoms, and those with Pr, Nd or a noble gas. Eleven electron barriers with those metals, seven of them Cr's, were then 0.77 eV off, or 0.43 without Cr on BN, which was 2.2 eV too low. Three more were stopped unfinished.", "properties": {"electron barrier": {"bar": "missed, with an error in a change of substrate of 0.63 eV, against a bar of 0.40 and 1.31 for predicting no change", "least_change_taken_as_resolved": "0.65 eV"}, "hole barrier": {"bar": "missed, with an error in a change of substrate of 0.80 eV, against a bar of 0.40 and 1.71 for predicting no change", "least_change_taken_as_resolved": "0.8 eV"}}, "failed": {"a barrier's change between two metals on one substrate": "an error of 0.44 eV, against a bar of 0.40 and 0.38 for predicting no change", "work of separation": "an error in a change of 1.04 J/m², against a bar of 0.45 and 0.54 for predicting no change"}}, "known_limit": "Against measurements of liquid metals on crystals with a gap, this method's works of separation did worse than predicting no change. They are those of ideal, clean faces, and can be many times the measured ones, above all on diamond, SiC and nitrides. Where our DFT code holds a lanthanide's 4f shell in the core, it uses pslibrary's PAW files with an added f projector. That projector was set by agreement with VASP, so a repeat in VASP isn't wholly independent.", "warnings": ["The 4f electrons of Lu are held in the core, as for a trivalent atom, by pslibrary's PAW files with an added f projector that was set by agreement with VASP.", "Nothing tests how far the two crystals would react in time, or whether this interface could be grown. Other faces, endings or oxygen contents can give very different values."], "substrate": {"formula": "LuTaO4", "space_group": "P2/c", "lattice_lengths_A": [5.021, 5.373, 5.188], "face": "(11-1)", "cells_in_the_ending": 1, "outer_planes_before_relaxing": "O₃, Lu₂TaO at 0.9 Å, TaO at 1.2 Å, O₃ at 2.0 Å", "on_the_relaxed_bare_face": "each element's outermost atom lies at a depth of 0.0 Å for O, 1.1 Å for Ta and 1.1 Å for Lu", "hse06_gap_eV": 5.71, "r2scan_rvv10_gap_without_spin_orbit_coupling_eV": 4.63, "spin_orbit_coupling_included": true, "bare_ionisation_energy_eV": 8.37, "bare_electron_affinity_eV": 2.66}, "film": {"formula": "TaTe4", "space_group": "P4/mcc", "lattice_lengths_A": [6.552, 6.552, 6.866], "face": "(100)", "cells_in_the_ending": 1, "outer_planes_before_relaxing": "Te₂, Te₂ at 1.2 Å, Ta₂ at 2.1 Å", "on_the_relaxed_bare_face": "each element's outermost atom lies at a depth of 0.0 Å for Te and 2.2 Å for Ta", "note": "The lattice lengths are the unstrained crystal's, and the bare levels the strained film's.", "bare_work_function_eV": 4.91}, "fit": "2 cells of TaTe₄(100) on 2 of LuTaO₄(11-1), with [001] along [101], in 90.0 Å² and 184 atoms; the film is strained by +1.0% and −1.0% in the plane and +0.1% along its normal", "values": {"electron_barrier_eV": 2.96, "hole_barrier_eV": 2.75, "work_of_separation_J_per_m2": 0.37, "shortest_distance_across_A": 3.0, "interface_dipole_eV": -0.72}, "standard_errors": {}, "definitions": {"electron_barrier_eV": "The substrate's conduction edge less the Fermi level.", "hole_barrier_eV": "The Fermi level less the substrate's valence edge.", "work_of_separation_J_per_m2": "The energy to part the interface into two relaxed slabs, with the film still strained.", "shortest_distance_across_A": "The shortest distance between an atom of the substrate and one of the film.", "interface_dipole_eV": "How far joining raises the film's levels against the substrate's, from where a common vacuum level puts them."}, "search": ["the learned potential PET-MAD, with D3's dispersion, relaxed 32 placings, and has a work of separation of 0.38 J/m² for this one", "LuTaO₄ ends, before relaxing and in one cell of its face, in O₃, Lu₂TaO at 0.9 Å, TaO at 1.2 Å, O₃ at 2.0 Å", "TaTe₄ ends, before relaxing and in one cell of its face, in Te₂, Te₂ at 1.2 Å, Ta₂ at 2.1 Å"], "other_endings": [], "bonding": "shortest distance across 3.00 Å (Te–O, the film's atom first); contacts within 1.17 times their covalent radii and 0.7 Å of both atoms' shortest: Te–Ta 2.2 per nm² at 3.23–3.42 Å, Te–Lu 2.2 per nm² at 3.36–3.45 Å", "structure": {"cell_A": [[6.843, 0.0, 0.0], [-0.25, 13.147, 0.0], [0.0, 0.0, 44.8]], "symbols": "O O O O Ta Lu Lu Ta O O O O O O O O Ta Lu Lu Ta O O O O O O O O Ta Lu Lu Ta O O O O O O O O Ta Lu Lu Ta O O O O O O O O Ta Lu Lu Ta O O O O O O O O Ta Lu Lu Ta O O O O O O O O Ta Lu Lu Ta O O O O O O O O Ta Lu Lu Ta O O O O O O O O Ta Lu Lu Ta O O O O O O O O Ta Lu Lu Ta O O O O O O O O Ta Lu Lu Ta O O O O O O O O Ta Lu Lu Ta O O O O Te Te Te Te Ta Ta Te Te Te Te Te Te Te Te Ta Ta Te Te Te Te Te Te Te Te Ta Ta Te Te Te Te Te Te Te Te Ta Ta Te Te Te Te", "substrate_atoms": 144, "positions_from_the_learned_potential_A": [[0.91, 4.82, 7.09], [4.66, 5.22, 7.46], [6.68, 1.03, 7.37], [2.68, 1.46, 7.78], [6.41, 4.19, 8.2], [4.73, 0.65, 8.23], [2.92, 3.73, 8.29], [1.23, 0.35, 8.31], [4.98, 2.84, 8.24], [0.88, 3.22, 9.15], [6.37, 5.77, 9.26], [2.78, 5.78, 9.27], [1.15, 0.76, 10.29], [4.71, 0.95, 10.43], [3.2, 3.27, 10.47], [5.94, 3.73, 11.09], [2.78, 6.28, 11.17], [1.15, 2.81, 11.29], [6.19, 5.98, 11.44], [4.57, 2.56, 11.54], [1.4, 5.09, 11.61], [4.16, 5.5, 12.18], [6.22, 1.35, 12.31], [2.9, 1.42, 12.4], [4.44, 3.03, 13.44], [1.12, 3.1, 13.54], [6.45, 5.5, 13.65], [2.41, 5.91, 14.24], [2.78, 1.9, 14.31], [4.43, 5.04, 14.41], [6.21, 1.59, 14.53], [1.01, 4.73, 14.63], [1.38, 0.72, 14.7], [4.18, 1.13, 15.29], [2.67, 3.54, 15.4], [6.19, 3.6, 15.5], [0.9, 5.21, 16.54], [4.42, 5.28, 16.63], [6.45, 1.11, 16.74], [2.41, 1.52, 17.33], [6.08, 4.08, 17.41], [4.43, 0.65, 17.51], [2.66, 3.77, 17.63], [1.01, 0.34, 17.72], [4.68, 2.9, 17.8], [0.64, 3.31, 18.39], [5.97, 5.72, 18.5], [2.65, 5.78, 18.59], [0.91, 0.79, 19.64], [4.42, 0.89, 19.76], [2.92, 3.31, 19.86], [5.69, 3.71, 20.43], [2.53, 6.25, 20.51], [0.89, 2.83, 20.6], [5.95, 5.98, 20.77], [4.3, 2.54, 20.85], [1.14, 5.09, 20.91], [3.9, 5.52, 21.57], [5.96, 1.31, 21.61], [2.63, 1.43, 21.75], [4.26, 3.02, 22.74], [0.81, 3.08, 22.78], [6.23, 5.56, 22.95], [2.11, 5.93, 23.78], [2.55, 1.87, 23.7], [4.16, 5.03, 23.78], [5.91, 1.62, 23.8], [0.68, 4.59, 23.93], [1.09, 0.78, 24.25], [3.96, 1.22, 24.65], [2.44, 3.55, 24.61], [6.04, 3.73, 24.81], [4.21, 11.39, 7.09], [1.12, 11.79, 7.46], [3.13, 7.6, 7.37], [5.98, 8.04, 7.78], [2.87, 10.77, 8.2], [1.18, 7.22, 8.23], [6.22, 10.3, 8.29], [4.53, 6.92, 8.31], [1.43, 9.42, 8.24], [4.18, 9.8, 9.15], [2.82, 12.35, 9.26], [6.07, 12.35, 9.27], [4.45, 7.33, 10.29], [1.16, 7.52, 10.43], [6.5, 9.85, 10.47], [2.4, 10.3, 11.09], [6.07, 12.85, 11.17], [4.45, 9.38, 11.29], [2.64, 12.55, 11.44], [1.03, 9.13, 11.54], [4.7, 11.67, 11.61], [0.61, 12.07, 12.18], [2.67, 7.93, 12.31], [6.19, 7.99, 12.4], [0.9, 9.6, 13.44], [4.42, 9.67, 13.54], [2.91, 12.07, 13.65], [5.71, 12.49, 14.24], [6.08, 8.47, 14.31], [0.89, 11.62, 14.41], [2.66, 8.16, 14.53], [4.31, 11.31, 14.63], [4.68, 7.29, 14.7], [0.64, 7.7, 15.29], [5.97, 10.11, 15.4], [2.65, 10.17, 15.5], [4.19, 11.79, 16.54], [0.87, 11.85, 16.63], [2.91, 7.68, 16.74], [5.71, 8.1, 17.33], [2.53, 10.65, 17.41], [0.89, 7.23, 17.51], [5.96, 10.34, 17.63], [4.31, 6.92, 17.72], [1.13, 9.47, 17.8], [3.93, 9.89, 18.39], [2.42, 12.29, 18.5], [5.94, 12.36, 18.59], [4.21, 7.37, 19.64], [0.87, 7.47, 19.76], [6.23, 9.89, 19.86], [2.14, 10.29, 20.44], [5.82, 12.83, 20.51], [4.2, 9.4, 20.6], [2.4, 12.54, 20.78], [0.76, 9.11, 20.86], [4.44, 11.67, 20.92], [0.34, 12.1, 21.57], [2.41, 7.88, 21.61], [5.95, 8.02, 21.74], [0.73, 9.6, 22.77], [4.12, 9.66, 22.76], [2.65, 12.1, 23.0], [5.4, 12.51, 23.78], [5.87, 8.45, 23.7], [0.56, 11.64, 23.76], [2.37, 8.17, 23.82], [3.98, 11.13, 23.95], [4.41, 7.35, 24.18], [0.4, 7.75, 24.67], [5.72, 10.12, 24.63], [2.64, 10.19, 24.9], [4.26, 4.7, 37.7], [0.7, 12.52, 37.71], [4.36, 0.85, 36.59], [0.84, 3.24, 36.6], [2.42, 11.9, 35.5], [5.84, 11.9, 35.5], [4.26, 3.17, 34.63], [0.94, 0.91, 34.63], [4.12, 12.92, 33.4], [0.83, 4.3, 33.4], [4.27, 4.32, 31.33], [0.7, 12.88, 31.31], [4.36, 0.92, 30.03], [0.86, 3.15, 30.08], [2.41, 11.9, 29.17], [5.84, 11.9, 29.18], [4.27, 3.24, 28.1], [0.93, 0.86, 28.09], [4.12, 12.51, 26.96], [0.86, 4.66, 27.08], [4.13, 11.28, 37.7], [0.82, 5.94, 37.71], [4.23, 7.42, 36.59], [0.72, 9.81, 36.6], [2.54, 5.33, 35.5], [5.96, 5.33, 35.5], [4.13, 9.74, 34.63], [0.82, 7.48, 34.63], [4.24, 6.34, 33.4], [0.7, 10.87, 33.4], [4.12, 10.92, 31.31], [0.84, 6.3, 31.33], [4.26, 7.5, 30.09], [0.72, 9.73, 30.09], [2.58, 5.33, 29.22], [5.96, 5.33, 29.2], [4.14, 9.81, 28.12], [0.83, 7.42, 28.14], [4.25, 6.0, 27.01], [0.7, 11.2, 27.03]], "relaxed_positions_A": [[0.91, 4.82, 7.09], [4.66, 5.22, 7.46], [6.68, 1.03, 7.37], [2.68, 1.46, 7.78], [6.41, 4.19, 8.2], [4.73, 0.65, 8.23], [2.92, 3.73, 8.29], [1.23, 0.35, 8.31], [4.98, 2.84, 8.24], [0.88, 3.22, 9.15], [6.37, 5.77, 9.26], [2.78, 5.78, 9.27], [1.15, 0.76, 10.29], [4.71, 0.95, 10.43], [3.2, 3.27, 10.47], [5.94, 3.73, 11.09], [2.78, 6.28, 11.17], [1.15, 2.81, 11.29], [6.19, 5.98, 11.44], [4.57, 2.56, 11.54], [1.4, 5.09, 11.61], [4.16, 5.5, 12.18], [6.22, 1.35, 12.31], [2.9, 1.42, 12.4], [4.44, 3.03, 13.44], [1.12, 3.1, 13.54], [6.45, 5.5, 13.65], [2.41, 5.91, 14.24], [2.78, 1.9, 14.31], [4.43, 5.04, 14.41], [6.21, 1.59, 14.53], [1.01, 4.73, 14.63], [1.38, 0.72, 14.7], [4.18, 1.13, 15.29], [2.67, 3.54, 15.4], [6.19, 3.6, 15.5], [0.9, 5.21, 16.54], [4.42, 5.28, 16.63], [6.45, 1.11, 16.74], [2.41, 1.52, 17.33], [6.08, 4.08, 17.41], [4.43, 0.65, 17.51], [2.66, 3.77, 17.63], [1.01, 0.34, 17.72], [4.68, 2.9, 17.8], [0.64, 3.31, 18.39], [5.97, 5.72, 18.5], [2.65, 5.78, 18.59], [0.91, 0.8, 19.64], [4.41, 0.89, 19.73], [2.9, 3.31, 19.84], [5.69, 3.72, 20.41], [2.51, 6.25, 20.5], [0.88, 2.82, 20.56], [5.93, 5.98, 20.74], [4.3, 2.54, 20.82], [1.12, 5.09, 20.91], [3.89, 5.52, 21.54], [5.95, 1.32, 21.59], [2.64, 1.41, 21.71], [4.26, 3.03, 22.72], [0.8, 3.06, 22.72], [6.18, 5.53, 22.91], [2.1, 5.93, 23.73], [2.54, 1.86, 23.66], [4.13, 5.04, 23.7], [5.89, 1.63, 23.75], [0.67, 4.58, 23.84], [1.06, 0.78, 24.18], [3.95, 1.2, 24.61], [2.43, 3.55, 24.55], [6.09, 3.7, 24.78], [4.21, 11.39, 7.09], [1.12, 11.79, 7.46], [3.13, 7.6, 7.37], [5.98, 8.04, 7.78], [2.87, 10.77, 8.2], [1.18, 7.22, 8.23], [6.22, 10.3, 8.29], [4.53, 6.92, 8.31], [1.43, 9.42, 8.24], [4.18, 9.8, 9.15], [2.82, 12.35, 9.26], [6.07, 12.35, 9.27], [4.45, 7.33, 10.29], [1.16, 7.52, 10.43], [6.5, 9.85, 10.47], [2.4, 10.3, 11.09], [6.07, 12.85, 11.17], [4.45, 9.38, 11.29], [2.64, 12.55, 11.44], [1.03, 9.13, 11.54], [4.7, 11.67, 11.61], [0.61, 12.07, 12.18], [2.67, 7.93, 12.31], [6.19, 7.99, 12.4], [0.9, 9.6, 13.44], [4.42, 9.67, 13.54], [2.91, 12.07, 13.65], [5.71, 12.49, 14.24], [6.08, 8.47, 14.31], [0.89, 11.62, 14.41], [2.66, 8.16, 14.53], [4.31, 11.31, 14.63], [4.68, 7.29, 14.7], [0.64, 7.7, 15.29], [5.97, 10.11, 15.4], [2.65, 10.17, 15.5], [4.19, 11.79, 16.54], [0.87, 11.85, 16.63], [2.91, 7.68, 16.74], [5.71, 8.1, 17.33], [2.53, 10.65, 17.41], [0.89, 7.23, 17.51], [5.96, 10.34, 17.63], [4.31, 6.92, 17.72], [1.13, 9.47, 17.8], [3.93, 9.89, 18.39], [2.42, 12.29, 18.5], [5.94, 12.36, 18.59], [4.21, 7.37, 19.64], [0.87, 7.46, 19.73], [6.21, 9.88, 19.84], [2.15, 10.29, 20.42], [5.8, 12.83, 20.49], [4.19, 9.4, 20.56], [2.38, 12.54, 20.75], [0.76, 9.11, 20.84], [4.41, 11.67, 20.91], [0.34, 12.09, 21.54], [2.4, 7.88, 21.6], [5.96, 8.0, 21.71], [0.73, 9.6, 22.75], [4.1, 9.64, 22.71], [2.6, 12.07, 22.96], [5.37, 12.52, 23.71], [5.87, 8.44, 23.66], [0.52, 11.66, 23.68], [2.37, 8.18, 23.77], [3.97, 11.12, 23.87], [4.39, 7.34, 24.14], [0.41, 7.75, 24.62], [5.74, 10.14, 24.56], [2.69, 10.16, 24.88], [4.31, 4.74, 37.83], [0.75, 12.55, 37.84], [4.41, 0.89, 36.72], [0.9, 3.28, 36.72], [2.47, 11.94, 35.63], [5.89, 11.94, 35.63], [4.31, 3.2, 34.76], [1.0, 0.95, 34.76], [4.17, 12.96, 33.53], [0.88, 4.34, 33.53], [4.32, 4.4, 31.34], [0.76, 12.9, 31.33], [4.42, 0.94, 30.1], [0.91, 3.21, 30.12], [2.47, 11.94, 29.19], [5.89, 11.94, 29.2], [4.33, 3.27, 28.15], [0.99, 0.9, 28.15], [4.17, 12.54, 26.97], [0.91, 4.75, 27.05], [4.19, 11.32, 37.83], [0.88, 5.98, 37.84], [4.29, 7.46, 36.72], [0.77, 9.85, 36.72], [2.6, 5.36, 35.63], [6.02, 5.37, 35.63], [4.19, 9.78, 34.76], [0.87, 7.52, 34.76], [4.3, 6.38, 33.53], [0.76, 10.91, 33.53], [4.18, 10.98, 31.32], [0.89, 6.32, 31.34], [4.31, 7.52, 30.14], [0.77, 9.8, 30.13], [2.62, 5.38, 29.23], [6.03, 5.37, 29.21], [4.21, 9.83, 28.16], [0.88, 7.49, 28.2], [4.31, 6.01, 27.01], [0.76, 11.28, 27.01]], "largest_force_eV_per_A": 0.019}, "run_times": ["structure search with the learned potential PET-MAD and D3 (184 atoms): 609 s on 16 vCPUs (AMD EPYC).", "r²SCAN+rVV10 potentials and edges of a bulk crystal in our DFT code (12 atoms): 5 s on 16 vCPUs (AMD EPYC).", "HSE06 band edges of a bulk crystal in our DFT code (12 atoms): 39 s on 16 vCPUs (AMD EPYC).", "r²SCAN+rVV10 relaxation of a slab in our DFT code, 2 runs (144 to 184 atoms): 681 to 3,844 s each on 16 vCPUs (AMD EPYC, Intel Xeon).", "r²SCAN+rVV10 single point of a slab in our DFT code (184 atoms): 2,982 s on 60 vCPUs (Intel Xeon).", "r²SCAN+rVV10 single point of a slab in our DFT code (144 atoms): 1,952 s on 16 vCPUs (AMD EPYC).", "r²SCAN+rVV10 relaxation of a slab in our DFT code (40 atoms): 56 s on 16 vCPUs (AMD EPYC).", "r²SCAN+rVV10 single point of a slab in our DFT code (40 atoms): 52 s on 16 vCPUs (AMD EPYC)."]}